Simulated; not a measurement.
{"material": "I4₁/a BaAu₂O₄(110) on F-43m AlAs(110)", "family": "junctions of semiconductors and insulators", "design": {"substrate": "AlAs", "film": "BaAu2O4", "fit": 1}, "method": "One abrupt interface between two stoichiometric slabs in vacuum, at 0 K, with the film strained to the substrate. Indices are on the axes of each space group's standard setting. Each crystal was relaxed beforehand in r²SCAN+rVV10 in VASP. The learned potential PET-MAD ranked its faces and endings, and with D3 chose the arrangement, and but for magnetic metals and some other magnets set the film's thinning and inner displacements and each slab's far face, which DFT holds as they are. r²SCAN+rVV10 in our DFT code (PAW, 480 eV, dipole correction) relaxed up to 6 Å on each side of the interface, and the same atoms of each slab alone, for up to three pairs of endings. The values are those of the pair with the highest work of separation less the cost of its two cuts, which is the potential's less what the bare slabs gain in DFT. Band edges are those of the unstrained bulk crystals in HSE06, plus any spin–orbit shift from r²SCAN in VASP, lined up by the atoms' potentials in each slab's middle, and followed to the interface along any field there.", "check_against_measurements": {"summary": "The valence offsets were compared with published measurements on 103 pairs, whatever face was measured, and the conduction offsets on 40, many of them derived from measured gaps. They were 0.91 and 0.93 eV off (root mean square). Half of the valence offsets were within 0.38 eV, but 19 missed by over 1 eV, and the worst by 3.9 eV. Sorted afterwards, those with a face that is said to be made neutral by a partly filled plane, or with a warning of a field, did no better than predicting no change, and those with a gap of over 6 eV were about 1.2 eV off. The work and the dipole are unchecked. About a fifth of the library was added after this comparison: most of its magnets, ordered alloys and semimetals, every crystal of over 24 atoms, and those with Pr, Nd or a noble gas.", "properties": {"valence offset": {"bar": "missed, with a mean error in a change of 0.92 eV, against a bar of 0.35 and 1.76 for predicting no change", "least_change_taken_as_resolved": "0.95 eV"}, "conduction offset": {"bar": "missed, with a mean error in a change of 0.70 eV, against a bar of 0.35 and 1.42 for predicting no change", "least_change_taken_as_resolved": "0.95 eV"}}}, "known_limit": "Our DFT code often warns that a k-mesh, which is shifted off Γ, lacks the crystal's symmetry. For 107 bulk crystals with that warning, the HSE06 gaps were within 0.1 eV of VASP's. Its effect on the slabs is untested.", "warnings": ["Nothing tests how far the two crystals would react in time, or whether this interface could be grown. Other faces, endings or oxygen contents can give very different values."], "caution": "Some of these results are doubtful; see the notes after them.", "substrate": {"formula": "AlAs", "space_group": "F-43m", "lattice_lengths_A": [5.667, 5.667, 5.667], "face": "(110)", "cells_in_the_ending": 1, "outer_planes_before_relaxing": "AlAs, AlAs at 2.0 Å", "on_the_relaxed_bare_face": "each element's outermost atom lies at a depth of 0.0 Å for As and 0.7 Å for Al", "hse06_gap_eV": 1.98, "r2scan_rvv10_gap_without_spin_orbit_coupling_eV": 1.76, "spin_orbit_coupling_included": true, "bare_ionisation_energy_eV": 5.74, "bare_electron_affinity_eV": 3.76}, "film": {"formula": "BaAu2O4", "space_group": "I4_1/a", "lattice_lengths_A": [6.426, 6.426, 10.284], "face": "(110)", "cells_in_the_ending": 1, "outer_planes_before_relaxing": "Au, O₂ at 0.7 Å, Ba at 1.1 Å, O₂ at 1.6 Å (the cut goes through a plane of Au₂, and leaves it partly filled, with Au)", "on_the_relaxed_bare_face": "each element's outermost atom lies at a depth of 0.0 Å for O, 0.5 Å for Au and 1.4 Å for Ba", "note": "The lattice lengths are the unstrained crystal's, and the bare levels the strained film's.", "hse06_gap_eV": 3.01, "r2scan_rvv10_gap_without_spin_orbit_coupling_eV": 1.83, "spin_orbit_coupling_included": true, "bare_ionisation_energy_eV": 7.03, "bare_electron_affinity_eV": 4.03}, "fit": "2 cells of BaAu₂O₄(110) on 4 of AlAs(110), with [1-1-1] along [1-1-2], in 90.8 Å² and 184 atoms; the film is strained by +2.0% and −4.7% in the plane and +1.5% along its normal", "values": {"valence_offset_eV": -1.17, "conduction_offset_eV": -0.15, "work_of_separation_J_per_m2": 2.54, "shortest_distance_across_A": 1.72, "interface_dipole_eV": 0.11, "alignment": "between types I and II, as the two conduction edges are nearly level"}, "standard_errors": {}, "definitions": {"valence_offset_eV": "The film's valence edge less the substrate's.", "conduction_offset_eV": "The film's conduction edge less the substrate's.", "work_of_separation_J_per_m2": "The energy to part the interface into two relaxed slabs, with the film still strained.", "shortest_distance_across_A": "The shortest distance between an atom of the substrate and one of the film.", "interface_dipole_eV": "How far joining raises the film's levels against the substrate's, from where a common vacuum level puts them."}, "search": ["the learned potential PET-MAD, with D3's dispersion, relaxed 32 placings, and has a work of separation of 2.50 J/m² for this one", "AlAs ends, before relaxing and in one cell of its face, in AlAs, AlAs at 2.0 Å", "BaAu₂O₄ ends, before relaxing and in one cell of its face, in Au, O₂ at 0.7 Å, Ba at 1.1 Å, O₂ at 1.6 Å (the cut goes through a plane of Au₂, and leaves it partly filled, with Au)"], "other_endings": [], "bonding": "shortest distance across 1.72 Å (O–Al, the film's atom first); contacts within 1.17 times their covalent radii and 0.7 Å of both atoms' shortest: O–Al 5.5 per nm² at 1.72–1.80 Å, O–As 1.1 per nm² at 1.85 Å, Au–As 2.2 per nm² at 2.38–2.43 Å, Au–Al 2.2 per nm² at 2.51–2.93 Å, Ba–As 1.1 per nm² at 3.22 Å", "structure": {"cell_A": [[4.007, 5.667, 0.0], [-12.022, 5.667, 0.0], [0.0, 0.0, 50.4]], "symbols": "Al As Al As Al As Al As Al As Al As Al As Al As Al As Al As Al As Al As Al As Al As Al As Al As Al As Al As Al As Al As Al As Al As Al As Al As Al As Al As Al As Al As Al As Al As Al As Al As Al As Al As Al As Al As Au O O Ba O O Au Au O O Ba O O Au Au O O Ba O O Au Au O O Ba O O Au Au O O Ba O O Au Au O O Ba O O Au Au O O Ba O O Au Au O O Ba O O Au Au O O Ba O O Au Au O O Ba O O Au Au O O Ba O O Au Au O O Ba O O Au Au O O Ba O O Au Au O O Ba O O Au Au O O Ba O O Au Au O O Ba O O Au", "substrate_atoms": 72, "positions_from_the_learned_potential_A": [[-8.02, 5.24, 8.2], [-6.01, 9.75, 7.52], [-6.01, 8.52, 9.64], [-8.02, 7.09, 9.76], [-8.01, 5.65, 11.76], [-6.01, 9.89, 11.72], [-6.01, 8.5, 13.74], [-8.01, 7.08, 13.74], [-8.01, 5.67, 15.75], [-6.01, 9.92, 15.75], [-6.01, 8.5, 17.75], [-8.01, 7.08, 17.75], [-7.97, 5.67, 19.8], [-5.99, 9.96, 19.71], [-5.92, 8.58, 21.76], [-7.91, 7.14, 21.76], [-7.96, 5.87, 23.9], [-6.04, 10.29, 23.54], [-4.01, 5.24, 8.2], [-6.01, 4.08, 7.52], [-6.01, 2.85, 9.64], [-4.01, 7.09, 9.76], [-4.01, 5.65, 11.76], [-6.01, 4.22, 11.72], [-2.0, 8.5, 13.74], [-4.01, 7.08, 13.74], [-4.01, 5.67, 15.75], [-6.01, 4.25, 15.75], [-6.01, 2.83, 17.75], [-4.01, 7.08, 17.75], [-4.03, 5.7, 19.81], [-6.0, 4.21, 19.8], [-2.09, 8.33, 21.76], [-4.07, 6.96, 21.88], [-4.15, 5.18, 24.67], [-6.13, 4.24, 23.72], [-8.02, 10.91, 8.2], [2.0, 4.08, 7.52], [2.0, 2.85, 9.64], [-0.0, 1.43, 9.76], [-8.01, 11.32, 11.76], [2.0, 4.22, 11.72], [2.0, 2.83, 13.74], [-0.0, 1.42, 13.74], [-0.0, 0.0, 15.75], [2.0, 4.25, 15.75], [2.0, 2.83, 17.75], [0.0, 1.42, 17.75], [0.0, 0.01, 19.8], [2.01, 4.27, 19.68], [-9.96, 8.47, 21.62], [-0.02, 1.49, 21.75], [-0.23, 0.15, 23.84], [2.11, 4.06, 23.58], [-0.0, 5.24, 8.2], [-2.01, 4.08, 7.52], [-2.0, 2.85, 9.64], [-0.0, 7.09, 9.76], [0.0, 5.65, 11.76], [-2.0, 4.22, 11.72], [-2.0, 2.83, 13.74], [0.0, 7.08, 13.74], [-0.0, 5.67, 15.75], [-2.0, 4.25, 15.75], [-2.0, 2.83, 17.75], [0.0, 7.08, 17.75], [-0.02, 5.64, 19.74], [-2.04, 4.26, 19.71], [-2.07, 2.85, 21.75], [-0.02, 7.04, 21.72], [0.27, 5.49, 23.7], [-2.02, 4.52, 23.54], [-0.5, 3.86, 42.88], [-0.1, 5.87, 42.69], [-1.69, 2.34, 42.66], [-10.1, 5.88, 42.24], [-2.6, 5.35, 41.56], [0.81, 2.85, 41.7], [-0.75, 5.51, 40.8], [2.28, 4.04, 40.97], [-8.18, 10.85, 40.44], [1.15, 5.52, 40.15], [-1.17, 1.98, 39.91], [-3.74, 3.1, 39.47], [-1.35, 4.63, 39.09], [-7.27, 10.55, 38.66], [-9.28, 7.71, 38.61], [0.84, 2.3, 38.04], [-8.81, 9.52, 37.86], [0.73, 4.97, 37.51], [-1.59, 1.42, 37.14], [-0.33, 7.38, 36.91], [0.24, 1.41, 36.34], [-2.76, 2.83, 36.34], [-1.2, 3.95, 35.77], [-9.95, 7.07, 35.54], [-8.26, 9.2, 35.17], [1.28, 4.58, 34.82], [-0.37, 0.48, 34.66], [-0.26, 3.54, 34.04], [1.75, 6.37, 34.03], [-0.15, 6.59, 33.41], [-1.8, 2.5, 33.25], [-10.29, 6.38, 32.9], [-2.59, 5.67, 32.53], [0.67, 3.13, 32.3], [-0.76, 5.66, 31.73], [2.24, 4.25, 31.73], [-8.21, 11.04, 31.16], [1.07, 5.65, 30.92], [-1.22, 2.15, 30.57], [-3.71, 3.25, 30.25], [-1.37, 4.79, 30.03], [-7.26, 10.65, 29.44], [-9.26, 7.81, 29.39], [0.9, 2.42, 28.72], [-8.81, 9.63, 28.65], [0.75, 5.05, 28.17], [-1.56, 1.59, 27.97], [-0.21, 7.52, 27.82], [0.22, 1.48, 27.07], [-2.68, 3.01, 27.21], [-1.17, 4.16, 26.73], [-10.05, 7.07, 26.18], [-8.22, 9.03, 26.16], [0.43, 6.37, 25.16], [-0.52, 0.44, 25.53], [-2.47, 2.34, 24.43], [-6.51, 6.69, 42.88], [-6.11, 8.7, 42.69], [-7.7, 5.17, 42.66], [-4.09, 3.04, 42.24], [-8.61, 8.19, 41.56], [-5.2, 5.68, 41.7], [-6.76, 8.34, 40.8], [-3.74, 6.88, 40.97], [-2.17, 8.02, 40.44], [-4.86, 8.35, 40.15], [-7.19, 4.82, 39.91], [-9.75, 5.93, 39.47], [-7.36, 7.47, 39.09], [-1.26, 7.72, 38.66], [-3.27, 4.87, 38.61], [-5.17, 5.13, 38.04], [-2.8, 6.68, 37.86], [-5.28, 7.8, 37.51], [-7.6, 4.26, 37.14], [-6.34, 10.21, 36.91], [-5.77, 4.25, 36.34], [-8.78, 5.66, 36.34], [-7.21, 6.79, 35.77], [-3.93, 4.24, 35.54], [-2.25, 6.36, 35.17], [-4.73, 7.41, 34.82], [-6.38, 3.32, 34.66], [-6.27, 6.37, 34.04], [-4.27, 9.21, 34.03], [-6.16, 9.43, 33.41], [-7.81, 5.34, 33.25], [-4.28, 3.55, 32.9], [-8.6, 8.51, 32.53], [-5.34, 5.96, 32.3], [-6.77, 8.5, 31.73], [-3.77, 7.08, 31.73], [-2.2, 8.2, 31.16], [-4.94, 8.49, 30.92], [-7.27, 4.96, 30.55], [-9.72, 6.04, 30.19], [-7.35, 7.59, 30.01], [-1.22, 7.86, 29.48], [-3.26, 5.02, 29.41], [-5.18, 5.22, 28.74], [-2.78, 6.84, 28.69], [-5.16, 7.8, 28.2], [-7.63, 4.34, 27.76], [-6.3, 10.18, 27.75], [-5.8, 4.37, 27.03], [-8.91, 5.62, 26.84], [-7.64, 6.5, 25.52], [-3.94, 4.3, 26.25], [-1.88, 6.66, 26.17], [-4.43, 6.69, 25.49], [-6.51, 3.47, 25.35], [-5.28, 8.3, 24.59]], "relaxed_positions_A": [[-8.02, 5.24, 8.2], [-6.01, 9.75, 7.52], [-6.01, 8.52, 9.64], [-8.02, 7.09, 9.76], [-8.01, 5.65, 11.76], [-6.01, 9.89, 11.72], [-6.01, 8.5, 13.74], [-8.01, 7.08, 13.74], [-8.01, 5.67, 15.75], [-6.01, 9.92, 15.75], [-6.01, 8.5, 17.75], [-8.01, 7.08, 17.75], [-8.01, 5.74, 19.83], [-5.94, 9.88, 19.8], [-6.0, 8.59, 21.94], [-7.98, 7.17, 21.87], [-8.08, 5.88, 24.0], [-6.17, 10.32, 23.62], [-4.01, 5.24, 8.2], [-6.01, 4.08, 7.52], [-6.01, 2.85, 9.64], [-4.01, 7.09, 9.76], [-4.01, 5.65, 11.76], [-6.01, 4.22, 11.72], [-2.0, 8.5, 13.74], [-4.01, 7.08, 13.74], [-4.01, 5.67, 15.75], [-6.01, 4.25, 15.75], [-6.01, 2.83, 17.75], [-4.01, 7.08, 17.75], [-3.99, 5.64, 19.71], [-6.03, 4.28, 19.78], [-1.96, 8.48, 21.76], [-3.85, 6.9, 21.81], [-4.33, 5.36, 24.92], [-6.22, 4.29, 23.83], [-8.02, 10.91, 8.2], [2.0, 4.08, 7.52], [2.0, 2.85, 9.64], [-0.0, 1.43, 9.76], [-8.01, 11.32, 11.76], [2.0, 4.22, 11.72], [2.0, 2.83, 13.74], [0.0, 1.42, 13.74], [0.0, 0.0, 15.75], [2.0, 4.25, 15.75], [2.0, 2.83, 17.75], [0.0, 1.42, 17.75], [0.02, 0.01, 19.82], [2.05, 4.22, 19.74], [-10.04, 8.56, 21.81], [-0.04, 1.47, 21.85], [-0.39, 0.13, 23.94], [1.75, 4.15, 23.81], [-0.0, 5.24, 8.2], [-2.01, 4.08, 7.52], [-2.0, 2.85, 9.64], [-0.0, 7.09, 9.76], [0.0, 5.65, 11.76], [-2.0, 4.22, 11.72], [-2.0, 2.83, 13.74], [0.0, 7.08, 13.74], [0.0, 5.67, 15.75], [-2.0, 4.25, 15.75], [-2.0, 2.83, 17.75], [0.0, 7.08, 17.75], [0.06, 5.6, 19.63], [-1.97, 4.28, 19.68], [-2.01, 2.89, 21.66], [0.04, 7.15, 21.45], [0.18, 5.9, 23.5], [-2.41, 5.35, 23.29], [-0.51, 3.85, 42.94], [-0.11, 5.86, 42.75], [-1.7, 2.32, 42.72], [-10.11, 5.86, 42.3], [-2.61, 5.34, 41.63], [0.8, 2.84, 41.76], [-0.76, 5.5, 40.87], [2.27, 4.03, 41.03], [-8.19, 10.84, 40.5], [1.14, 5.51, 40.22], [-1.18, 1.97, 39.97], [-3.75, 3.09, 39.53], [-1.36, 4.62, 39.15], [-7.28, 10.54, 38.73], [-9.29, 7.69, 38.67], [0.83, 2.29, 38.11], [-8.82, 9.5, 37.92], [0.72, 4.95, 37.57], [-1.6, 1.41, 37.21], [-0.34, 7.37, 36.97], [0.23, 1.4, 36.4], [-2.77, 2.82, 36.4], [-1.21, 3.94, 35.84], [-9.96, 7.06, 35.6], [-8.27, 9.18, 35.24], [1.27, 4.56, 34.88], [-0.38, 0.47, 34.73], [-0.27, 3.53, 34.1], [1.74, 6.36, 34.1], [-0.16, 6.58, 33.47], [-1.81, 2.49, 33.32], [-10.3, 6.37, 32.96], [-2.6, 5.66, 32.59], [0.66, 3.11, 32.36], [-0.77, 5.65, 31.79], [2.23, 4.24, 31.79], [-8.22, 11.03, 31.22], [1.06, 5.64, 30.99], [-1.23, 2.13, 30.62], [-3.71, 3.23, 30.31], [-1.38, 4.78, 30.09], [-7.28, 10.63, 29.5], [-9.28, 7.79, 29.46], [0.89, 2.4, 28.76], [-8.84, 9.61, 28.74], [0.74, 5.03, 28.28], [-1.56, 1.6, 28.02], [-0.18, 7.51, 27.88], [0.2, 1.45, 27.11], [-2.66, 3.02, 27.23], [-1.17, 4.18, 26.71], [-10.1, 7.01, 26.19], [-8.31, 9.02, 26.24], [0.24, 7.03, 24.8], [-0.63, 0.43, 25.62], [-3.03, 3.1, 23.94], [-6.52, 6.68, 42.94], [-6.12, 8.69, 42.75], [-7.71, 5.16, 42.72], [-4.1, 3.03, 42.3], [-8.62, 8.18, 41.63], [-5.21, 5.67, 41.76], [-6.77, 8.33, 40.87], [-3.75, 6.86, 41.03], [-2.18, 8.01, 40.5], [-4.87, 8.34, 40.22], [-7.2, 4.81, 39.97], [-9.76, 5.92, 39.53], [-7.37, 7.46, 39.15], [-1.27, 7.7, 38.73], [-3.28, 4.86, 38.67], [-5.18, 5.12, 38.11], [-2.81, 6.67, 37.92], [-5.29, 7.79, 37.57], [-7.61, 4.25, 37.21], [-6.35, 10.2, 36.97], [-5.78, 4.24, 36.4], [-8.79, 5.65, 36.4], [-7.22, 6.78, 35.84], [-3.94, 4.22, 35.6], [-2.26, 6.35, 35.24], [-4.74, 7.4, 34.88], [-6.39, 3.31, 34.73], [-6.28, 6.36, 34.1], [-4.28, 9.19, 34.1], [-6.17, 9.42, 33.47], [-7.82, 5.32, 33.32], [-4.29, 3.54, 32.96], [-8.61, 8.5, 32.59], [-5.35, 5.95, 32.36], [-6.78, 8.49, 31.79], [-3.78, 7.07, 31.79], [-2.21, 8.19, 31.22], [-4.95, 8.48, 30.99], [-7.28, 4.95, 30.62], [-9.74, 6.01, 30.24], [-7.38, 7.57, 30.09], [-1.22, 7.85, 29.55], [-3.27, 5.0, 29.49], [-5.19, 5.19, 28.85], [-2.79, 6.83, 28.77], [-5.2, 7.79, 28.3], [-7.66, 4.32, 27.87], [-6.34, 10.16, 27.82], [-5.83, 4.34, 27.14], [-8.93, 5.58, 26.91], [-7.67, 6.48, 25.61], [-3.96, 4.34, 26.35], [-1.88, 6.66, 26.28], [-4.52, 6.84, 25.77], [-6.54, 3.45, 25.44], [-5.37, 8.41, 24.79]], "largest_force_eV_per_A": 0.023}, "notes_on_the_results": {"warnings": ["The slab of BaAu₂O₄ carries a field, by which its levels are put 0.12 eV lower at the interface than in its middle. The values are less sure for that.", "Alone, the slab of BaAu₂O₄ has states deep in its gap, as a face that isn't fully reconstructed does. Its bare levels, the dipole and the work may therefore be far from a real surface's, and so may the line-up where the crystals hardly bond.", "The joined cell has rearranged, moving an atom of As in AlAs by 1.3 Å and an atom of O in BaAu₂O₄ by 2.8 Å, and another search could end elsewhere.", "The crystals have begun to react or mix, and the values include that. These atoms have lost at least half of their shortest bonds to their own crystal, and are bonded to the other: 1 O of BaAu₂O₄ (from Au to Al), 2 Au of BaAu₂O₄ (from O to As) and 1 O of BaAu₂O₄ (from Au to As).", "Alone, the slab of BaAu₂O₄ has rearranged, moving an atom of O by 2.3 Å. Its bare levels are that slab's, and the work is measured against it."]}, "run_times": ["structure search with the learned potential PET-MAD and D3 (184 atoms): 622 s on 16 vCPUs (AMD EPYC).", "r²SCAN+rVV10 potentials and edges of a bulk crystal in our DFT code, 2 runs (2 to 14 atoms): 4 to 7 s each on 16 vCPUs (AMD EPYC).", "HSE06 band edges of a bulk crystal in our DFT code, 2 runs (2 to 14 atoms): 6 to 18 s each on 16 vCPUs (AMD EPYC, Intel Xeon).", "r²SCAN+rVV10 relaxation of a slab in our DFT code, 3 runs (72 to 184 atoms): 32 to 598 s each on 16 vCPUs (AMD EPYC, Intel Xeon).", "r²SCAN+rVV10 single point of a slab in our DFT code, 3 runs (72 to 184 atoms): 41 to 589 s each on 16 vCPUs (AMD EPYC, Intel Xeon)."]}